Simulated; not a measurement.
{"series": "Diffusion of O along the (10-12)[1-210] symmetric tilt boundary of metals", "what_changes": "the host", "about": "These values are gathered from the members' own records, and the series may have further members that aren't given here. A pair of members is compared in the methods that have both. The methods disagree on it if two put it in opposite orders, each by more than any stated margin, and it's otherwise too close to tell if one is within that margin. Signs are counted likewise. A percentage is null where the mean size is within the margin. Agreement between methods doesn't show that they're right.", "quantities": [{"quantity": "activation energy in the easiest direction, in eV", "methods_and_checks": [{"for": ["Ti (hcp)", "Ru (hcp)"], "about": "r²SCAN forms and saddles in the DFT code, from a learned potential's search, with the other methods as single points on those structures, scaled to their own lattices. They're at 0 K, with one defect in a small periodic cell. Each activation energy counts from the lowest state in its own cell, so a boundary that binds the mover can have a higher one than the crystal and still carry more. H, B, C, N and O were made to travel only as interstitials. This sort missed its lab check, of activation energies in metals. Differences between guests in one metal were off by 0.41 eV, or 148% of their measured size. Differences between metals' self-diffusion were off by 0.50 eV, or 54% of their measured size. Most guests' measurements are of the triple product, which includes segregation, and were compared with the route's top over the guest in the perfect crystal. The median of three of our higher-energy boundaries stood for a polycrystal. Each was taken in its easiest direction, though a real polycrystal needs the harder ones too."}, {"for": ["Co (hcp)"], "about": "Each activation energy counts from the lowest state in its own cell, so a boundary that binds the mover can have a higher one than the crystal and still carry more. H, B, C, N and O were made to travel only as interstitials. This sort missed its lab check, of activation energies in metals. Differences between guests in one metal were off by 0.41 eV, or 148% of their measured size. Differences between metals' self-diffusion were off by 0.50 eV, or 54% of their measured size. Most guests' measurements are of the triple product, which includes segregation, and were compared with the route's top over the guest in the perfect crystal. The median of three of our higher-energy boundaries stood for a polycrystal. Each was taken in its easiest direction, though a real polycrystal needs the harder ones too."}], "members": [{"member": "Ti (hcp)", "note": "For O on a site, at the boundary: in r²SCAN, the cell without the defect is magnetic, which may be an artefact. For O as an interstitial, at the boundary: in r²SCAN, the cell without the defect is magnetic, which may be an artefact. For O as an interstitial, at the boundary: the final single point at its highest point along [1-210] is magnetic, which lowers it by 0.06 eV in r²SCAN, and it wasn't relaxed in that state.", "r²SCAN": 1.49, "PBEsol": 1.41, "RPBE": 1.27}, {"member": "Co (hcp)"}, {"member": "Ru (hcp)", "r²SCAN": 0.85, "PBEsol": 0.83, "RPBE": 0.77}]}, {"quantity": "segregation energy of the lowest state, in eV (negative where it's bound)", "methods_and_checks": [{"for": ["Ti (hcp)", "Ru (hcp)"], "about": "r²SCAN forms and saddles in the DFT code, from a learned potential's search, with the other methods as single points on those structures, scaled to their own lattices. They're at 0 K, with one defect in a small periodic cell. Each activation energy counts from the lowest state in its own cell, so a boundary that binds the mover can have a higher one than the crystal and still carry more. H, B, C, N and O were made to travel only as interstitials. This sort missed its lab check, of activation energies in metals. Differences between guests in one metal were off by 0.41 eV, or 148% of their measured size. Differences between metals' self-diffusion were off by 0.50 eV, or 54% of their measured size. Most guests' measurements are of the triple product, which includes segregation, and were compared with the route's top over the guest in the perfect crystal. The median of three of our higher-energy boundaries stood for a polycrystal. Each was taken in its easiest direction, though a real polycrystal needs the harder ones too."}, {"for": ["Co (hcp)"], "about": "Each activation energy counts from the lowest state in its own cell, so a boundary that binds the mover can have a higher one than the crystal and still carry more. H, B, C, N and O were made to travel only as interstitials. This sort missed its lab check, of activation energies in metals. Differences between guests in one metal were off by 0.41 eV, or 148% of their measured size. Differences between metals' self-diffusion were off by 0.50 eV, or 54% of their measured size. Most guests' measurements are of the triple product, which includes segregation, and were compared with the route's top over the guest in the perfect crystal. The median of three of our higher-energy boundaries stood for a polycrystal. Each was taken in its easiest direction, though a real polycrystal needs the harder ones too."}], "members": [{"member": "Ti (hcp)", "note": "For O on a site, at the boundary: in r²SCAN, the cell without the defect is magnetic, which may be an artefact. For O as an interstitial, at the boundary: in r²SCAN, the cell without the defect is magnetic, which may be an artefact. For O as an interstitial, at the boundary: the final single point at its highest point along [1-210] is magnetic, which lowers it by 0.06 eV in r²SCAN, and it wasn't relaxed in that state.", "r²SCAN": -0.1, "PBEsol": -0.08, "RPBE": -0.09}, {"member": "Co (hcp)"}, {"member": "Ru (hcp)", "r²SCAN": -1.27, "PBEsol": -1.33, "RPBE": -1.19}]}, {"quantity": "activation energy in the easiest direction less the perfect crystal's, in eV", "methods_and_checks": [{"for": ["Ti (hcp)", "Ru (hcp)"], "about": "r²SCAN forms and saddles in the DFT code, from a learned potential's search, with the other methods as single points on those structures, scaled to their own lattices. They're at 0 K, with one defect in a small periodic cell. Each activation energy counts from the lowest state in its own cell, so a boundary that binds the mover can have a higher one than the crystal and still carry more. H, B, C, N and O were made to travel only as interstitials. This sort missed its lab check, of activation energies in metals. Differences between guests in one metal were off by 0.41 eV, or 148% of their measured size. Differences between metals' self-diffusion were off by 0.50 eV, or 54% of their measured size. Most guests' measurements are of the triple product, which includes segregation, and were compared with the route's top over the guest in the perfect crystal. The median of three of our higher-energy boundaries stood for a polycrystal. Each was taken in its easiest direction, though a real polycrystal needs the harder ones too."}, {"for": ["Co (hcp)"], "about": "Each activation energy counts from the lowest state in its own cell, so a boundary that binds the mover can have a higher one than the crystal and still carry more. H, B, C, N and O were made to travel only as interstitials. This sort missed its lab check, of activation energies in metals. Differences between guests in one metal were off by 0.41 eV, or 148% of their measured size. Differences between metals' self-diffusion were off by 0.50 eV, or 54% of their measured size. Most guests' measurements are of the triple product, which includes segregation, and were compared with the route's top over the guest in the perfect crystal. The median of three of our higher-energy boundaries stood for a polycrystal. Each was taken in its easiest direction, though a real polycrystal needs the harder ones too."}], "members": [{"member": "Ti (hcp)", "note": "For O on a site, at the boundary: in r²SCAN, the cell without the defect is magnetic, which may be an artefact. For O as an interstitial, at the boundary: in r²SCAN, the cell without the defect is magnetic, which may be an artefact. For O as an interstitial, at the boundary: the final single point at its highest point along [1-210] is magnetic, which lowers it by 0.06 eV in r²SCAN, and it wasn't relaxed in that state.", "r²SCAN": -0.77, "PBEsol": -0.79, "RPBE": -0.67}, {"member": "Co (hcp)"}, {"member": "Ru (hcp)", "r²SCAN": -0.28, "PBEsol": -0.21, "RPBE": -0.21}]}, {"quantity": "activation energy of that mover's dilute flux in the easiest direction less the perfect crystal's, in eV (with the segregation energy counted)", "methods_and_checks": [{"for": ["Ti (hcp)", "Ru (hcp)"], "about": "r²SCAN forms and saddles in the DFT code, from a learned potential's search, with the other methods as single points on those structures, scaled to their own lattices. They're at 0 K, with one defect in a small periodic cell. Each activation energy counts from the lowest state in its own cell, so a boundary that binds the mover can have a higher one than the crystal and still carry more. H, B, C, N and O were made to travel only as interstitials. This sort missed its lab check, of activation energies in metals. Differences between guests in one metal were off by 0.41 eV, or 148% of their measured size. Differences between metals' self-diffusion were off by 0.50 eV, or 54% of their measured size. Most guests' measurements are of the triple product, which includes segregation, and were compared with the route's top over the guest in the perfect crystal. The median of three of our higher-energy boundaries stood for a polycrystal. Each was taken in its easiest direction, though a real polycrystal needs the harder ones too."}, {"for": ["Co (hcp)"], "about": "Each activation energy counts from the lowest state in its own cell, so a boundary that binds the mover can have a higher one than the crystal and still carry more. H, B, C, N and O were made to travel only as interstitials. This sort missed its lab check, of activation energies in metals. Differences between guests in one metal were off by 0.41 eV, or 148% of their measured size. Differences between metals' self-diffusion were off by 0.50 eV, or 54% of their measured size. Most guests' measurements are of the triple product, which includes segregation, and were compared with the route's top over the guest in the perfect crystal. The median of three of our higher-energy boundaries stood for a polycrystal. Each was taken in its easiest direction, though a real polycrystal needs the harder ones too."}], "members": [{"member": "Ti (hcp)", "note": "For O on a site, at the boundary: in r²SCAN, the cell without the defect is magnetic, which may be an artefact. For O as an interstitial, at the boundary: in r²SCAN, the cell without the defect is magnetic, which may be an artefact. For O as an interstitial, at the boundary: the final single point at its highest point along [1-210] is magnetic, which lowers it by 0.06 eV in r²SCAN, and it wasn't relaxed in that state.", "r²SCAN": -0.86, "PBEsol": -0.87, "RPBE": -0.75}, {"member": "Co (hcp)"}, {"member": "Ru (hcp)", "r²SCAN": -1.55, "PBEsol": -1.53, "RPBE": -1.4}]}]}